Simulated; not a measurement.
{"formula": "YZn3N3", "space_group": "P6_3/mmc", "property": "dielectric response", "method": {"name": "r²SCAN perturbation theory, at 0 K", "program": "dft", "known_error": "In our tests against measurements, in r²SCAN, electronic permittivities of main-group and closed-shell compounds were typically 4% too high (65 crystals), and static ones from 20 to 40 were 16% off (20, mostly measured at room temperature)."}, "notes": ["In our tests on crystals that have gaps under 1.5 eV and no Pb or Bi, the electronic permittivity was up to 40% off.", "The indices and the reflectance, at normal incidence, hold well below the gap and above the vibrations, and the polarisability is by Clausius and Mossotti's relation. A single permittivity is a mean over directions, and the single index and the reflectance follow from the mean electronic permittivity. The principal indices are listed lowest first, and the birefringence is their spread.", "Tensors have x along a and y in the plane of a and b, and a Born tensor is that of the atom at its site's listed position, with a row for each direction of the field. An element's sites are numbered in the structure's order.", "The listed frequencies are harmonic, at Γ and transverse, with each degenerate set given once. Stability away from Γ wasn't calculated."], "structure": {"cell": {"a": 3.4, "c": 17.219}, "sites": [["Y", "2a", 0, 0, 0], ["Zn", "2c", "1/3", "2/3", 0.25], ["Zn", "4f", "1/3", "2/3", 0.6329], ["N", "2d", "1/3", "2/3", 0.75], ["N", "4f", "1/3", "2/3", 0.0803]], "relaxed_in": "r²SCAN", "starting_structure": "a guess, made by putting other elements into a structure that a learned potential had relaxed, and scaling its cell"}, "values": {"static_permittivity": 21.1, "electronic_permittivity": 7.42, "ionic_permittivity": 13.7, "refractive_index": 2.72, "principal_refractive_indices": [2.694, 2.738, 2.738], "birefringence": 0.044, "reflectance_below_the_gap": 0.214, "electronic_polarisability_Å3_per_formula_unit": 14.0, "static_permittivity_tensor": [[20.6, 0, 0], [0, 20.6, 0], [0, 0, 22.0]], "electronic_permittivity_tensor": [[7.5, 0, 0], [0, 7.5, 0], [0, 0, 7.26]], "born_charges_e": [{"site": "Y", "mean": 3.78, "tensor": [[3.96, 0, 0], [0, 3.96, 0], [0, 0, 3.42]]}, {"site": "Zn1", "mean": 1.97, "tensor": [[2.18, 0, 0], [0, 2.18, 0], [0, 0, 1.55]]}, {"site": "Zn2", "mean": 1.98, "tensor": [[1.84, 0, 0], [0, 1.84, 0], [0, 0, 2.28]]}, {"site": "N1", "mean": -2.75, "tensor": [[-2.54, 0, 0], [0, -2.54, 0], [0, 0, -3.17]]}, {"site": "N2", "mean": -3.49, "tensor": [[-3.64, 0, 0], [0, -3.64, 0], [0, 0, -3.19]]}], "infrared_active_frequencies_cm-1": [89, 133, 138, 255, 330, 353, 504, 602], "permittivity_that_each_adds": [0.17, 0.02, 1.44, 0.04, 7.91, 3.39, 0.66, 0.06], "other_optical_frequencies_cm-1": [56, 66, 110, 113, 114, 127, 134, 190, 241, 286, 331, 399, 400, 504, 519, 520, 537, 627], "highest_polar_longitudinal_frequency_cm-1": 626}, "ground_state": {"method": "r²SCAN", "program": "dft", "energy_above_hull_meV_per_atom": 0, "magnetic_order": "none"}, "notes_on_the_results": {"notes": ["Of the 13.7 that the ions add to the mean permittivity, 7.91 comes from the vibration at 330 cm⁻¹ (kinetic energy 88% N), 3.39 from that at 353 cm⁻¹ (78% N and 17% Y) and 1.44 from that at 138 cm⁻¹ (82% Zn). The lowest vibration that adds 0.1 or more is at 89 cm⁻¹ (67% Zn, 19% Y and 15% N), and adds 0.17. The polar vibrations' mean frequency, weighted by what each adds and taken over inverse squares, is 261 cm⁻¹.", "The lowest optical vibration's kinetic energy is 46% Y, 44% Zn and 11% N, and the highest one's 91% N.", "The structure's symmetry forbids piezoelectricity.", "The remaining notes are on the crystal's structure and ground state.", "At its size, the gap in r²SCAN is typically 20 to 40% too narrow, by our tests, and can be under half the real one."]}, "run_times": {"this_property": ["r²SCAN DFPT Γ-point phonons, permittivity and Born charges with their ground state (14 atoms, 162 k-points, 1,024-point k-mesh for the field's response in a reduced basis): 7.6 min on 16 vCPUs (AMD EPYC)."]}}